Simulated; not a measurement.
{"reaction": "HF + cyclo[OSiH2OSiH2OSiH2OSiH2] → HOSiH2OSiH2OSiH2OSiH2F", "site": "cyclo[OSiH2OSiH2OSiH2OSiH2] stands for a siloxane ring of four Si. The surface is silica.", "what": "Exchange, which opens the ring. It breaks H–F and Si–O, and makes H–O and Si–F.", "about": "In area-selective deposition, unwanted growth often starts at a few sites or flaws of the surface that should stay bare. This is one first reaction at such a site, of a precursor, a fragment of one, an inhibitor, a co-reactant or a by-product. The second reactant is a small molecule that stands for one site of a surface, and its other groups only cap the bonds that would go on into the solid. It's free in the gas, so it lacks the solid's stiffness, crowding and neighbouring sites, and a cap that bends round and binds can set a value or a trend. Each molecule is taken as a monomer, though some dimerise, as many of Al's do. The entropies and rates are those of two free molecules, so they don't give a chance of sticking to a surface. The reaction was listed by rule, so the same pair may react faster in another way, and its molecules may never have been made. A complex may be held by a cap, and needn't be the lowest. Formulas show which atoms were joined at the start, and no multiple bonds.", "method": {"program": "PySCF 2.15.1, in Gaussian basis sets with density fitting. Elements beyond Kr have scalar-relativistic core potentials, and lighter ones no relativity.", "search": "The learned potential OrbMol-v2 searched each molecule's shapes, conformers and spins. It sought the path from random guesses with the bonds half made, and by drawing the free molecules together, and followed each saddle down on both sides. Isomers of one complex are taken to interconvert freely.", "structures": "The lowest few forms of each molecule and the lowest path's saddles were relaxed in ωB97X-D3(BJ), in def2-TZVP with def2-SVP on C and H. So were that path's intermediates, and the reactants' complex and the deepest one where the potential binds them by over 34 kJ/mol, in one whole spin. That functional also gave the harmonic vibrations (by finite differences), the dipoles, the Mayer bond orders and the Hirshfeld charges, whose free atoms are spherical, spin-restricted Hartree–Fock ones.", "energies": "Single points on those structures in def2-TZVPD, with no counterpoise correction. ωB97M-V is the main method, and each molecule has the spin that is lowest in it. Open shells are unrestricted, and so is a singlet saddle, pair's complex or molecule with a partly filled d shell, where ωB97X-D3(BJ) finds that lower. Those states were tested for stability only in that functional, from which the others start. The d⁰ molecules of Cr, Ru and Os were tested too, unless a doubt says otherwise, but are taken as open shells only where all four functionals prefer that by 8 kJ/mol or more, since exact exchange favours it. Other singlet molecules are restricted and untested. r²SCAN has no exact exchange, and usually puts barriers too low. Spin–orbit coupling is left out, but for the levels of free O, OH and halogen atoms, which are from separate first-order PBE0 runs in our DFT code.", "CCSD(T)": "On restricted Hartree–Fock orbitals with a frozen core, in def2-TZVPP, plus MP2's change on going to def2-QZVPP. It isn't extrapolated to a complete basis. Transition metals' outer s and p shells, and the d shells of Ga to Br and In to I, are correlated in these valence bases with no counterpoise correction, which overbinds their saddles and complexes (by up to 26 kJ/mol, or 39%, in a few tests in MP2).", "thermal_terms": "Ideal gases at 1 bar, of rigid rotors with unscaled harmonic vibrations, each in one conformer. The entropy of modes under about 100 cm⁻¹ is damped by Grimme's formula. All the methods share these terms.", "rates": "Transition-state theory from the free reactants over each saddle, with Eckart's tunnelling. That is in series with their meeting, as hard spheres 5 Å across, and with the products' parting, by detailed balance with such a meeting (or for a single product, with its falling apart at kT/h). They're forward rates, in the limit of high pressure, with any complex in a steady state. An error of 10 kJ/mol changes one eightfold at 300 °C. The shared entropies' error can be tenfold too, and isn't in the spread."}, "known_errors": ["Against measurements on small molecules, ωB97M-V missed three of our five marks. Its reaction enthalpies are off by 7 kJ/mol on average (8%) in 27 cases with no transition metal, which passed, and by 20 (24%) in 14 with one, which missed. Its 16 rates of abstraction are off threefold on average, which passed. Its 12 other rates are off twentyfold, and their changes between like cases by 106%, which missed. The worst are its only two of transition metals: Ti(NMe2)4 with NH3 is ten million times too slow, for no known reason, and Fe(CO)4 with H2, which changes spin, 20,000 times too fast. Its 20 activation energies are off by 7 kJ/mol (42%), which missed. In that order CCSD(T), which lacks that Ti case, is off by 6%, 16%, elevenfold, eightfold and 21%. Four more cases have no calculated rate. Nearly all the rates are of silanes and germanes, and none is of Mo, W, Ru, Rh or Ir, nor of an exchange between centres, a silylation, an addition to an oxo or a transfer of O.", "In 47 random cases with a rate, most of them small, a separate search from other random starts gave one over ten times higher in 1 (2%), by 300,000 times, and over ten times lower in 2.", "DFT refines only the potential's lowest saddle for a stage, unless that fails. ", "No site's model was checked against a measurement on a surface. So a small difference between two sites may be chance."], "molecules": {"HF": {"spin": "singlet", "reacting_bonds": ["H–F 0.93 Å, order 0.97"], "dipole_D": 1.9, "symmetry_number": 1}, "cyclo[OSiH2OSiH2OSiH2OSiH2]": {"spin": "singlet", "reacting_bonds": ["Si–O 1.63 Å, order 1.12"], "charges_e": ["Si +0.50"], "dipole_D": 0.0, "symmetry_number": 4}, "HOSiH2OSiH2OSiH2OSiH2F": {"spin": "singlet", "reacting_bonds": ["H–O 0.96 Å, order 0.93", "Si–F 1.61 Å, order 1.03"], "charges_e": ["Si +0.51"], "dipole_D": 1.35, "symmetry_number": 1}}, "the_parted_bond_in_the_product": "H–F 2.15 Å, order 0.03", "reaction_enthalpy_at_298_K_kJ_mol": {"ωB97M-V": -41.1, "PW6B95-D3(BJ)": -41.7, "PBE0-D3(BJ)": -38.9, "r²SCAN-D4": -44.0, "CCSD(T)": -36.8, "range": "7.2 kJ/mol, 18% of their mean size", "signs": "agree"}, "of_which_zero_point_kJ_mol": 8.4, "reaction_entropy_at_298_K_J_mol_K": -109.7, "ωB97M-V_reaction_free_energy_at_1_bar_kJ_mol": {"100 °C": 0.4, "200 °C": 12.2, "300 °C": 23.9, "400 °C": 35.7}, "paths": [{"whole_spin": "singlet", "tries": 128, "path": "The lowest found. A lower one may exist.", "stages": [{"saddle_between": "the reactants' complex and the product, by descents on the potential, whose saddle is like this one", "imaginary_mode_cm-1": "646i", "enthalpy_over_the_free_reactants_at_298_K_kJ_mol": {"ωB97M-V": 63.5, "PW6B95-D3(BJ)": 63.9, "PBE0-D3(BJ)": 61.3, "r²SCAN-D4": 56.5, "CCSD(T)": 76.2, "range": "19.7 kJ/mol, 31% of their mean size", "signs": "agree"}, "of_which_zero_point_kJ_mol": 3.2, "entropy_at_298_K_J_mol_K": -143.9, "parting": ["H–F 1.28 Å, order 0.35", "Si–O 1.79 Å, order 0.76"], "forming": ["H–O 1.10 Å, order 0.58", "Si–F 1.94 Å, order 0.57"], "charge_on_the_first_reactants_atoms_e": -0.06, "structure_Å": "F 0.00 0.00 0.00; H 0.13 0.90 -0.90; O 0.48 5.27 1.39; Si 1.52 4.21 2.09; H 0.95 3.78 3.39; H 2.81 4.92 2.27; O 1.74 2.93 1.12; Si 0.98 1.45 0.83; H -0.17 1.57 1.76; H 2.09 0.52 1.03; O 0.65 1.87 -0.88; Si 0.45 3.36 -1.62; H 1.76 4.03 -1.64; H -0.07 3.05 -2.96; O -0.66 4.22 -0.81; Si -0.89 5.19 0.51; H -1.23 6.54 0.03; H -1.98 4.59 1.30"}]}], "rates": {"°C": [100, 200, 300, 400], "log10_rate_constant_cm3_per_molecule_and_s": {"ωB97M-V": [-22.7, -20.6, -19.3, -18.3], "PW6B95-D3(BJ)": [-22.7, -20.7, -19.3, -18.3], "PBE0-D3(BJ)": [-22.4, -20.4, -19.1, -18.1], "r²SCAN-D4": [-21.7, -19.9, -18.6, -17.7], "CCSD(T)": [-24.5, -22.0, -20.4, -19.3], "range": [2.8, 2.1, 1.8, 1.6]}, "ωB97M-V_log10_chance_per_collision": [-13.4, -11.4, -10.1, -9.1], "ωB97M-V_limited_at_300_°C_by": "a saddle", "ωB97M-V_tunnelling_factor_at_the_highest_saddle": [1.3, 1.2, 1.1, 1.1]}, "run_times": ["search over shapes, conformers and spins, with the learned potential OrbMol-v2, 3 runs (2 to 18 atoms): 12 to 124 s each on 4 vCPUs (AMD EPYC, Intel Xeon).", "ωB97X-D3(BJ) relaxations and vibrations, and single points in four functionals, in PySCF (2 atoms): 10 s on 4 vCPUs (AMD EPYC).", "ωB97X-D3(BJ) relaxations and vibrations, and single points in four functionals, in PySCF, 2 runs (16 to 18 atoms): 630 to 2,256 s each on 16 vCPUs (AMD EPYC).", "search for a reaction's path, with the learned potential OrbMol-v2, 2 runs (18 atoms): 449 to 452 s each on 16 vCPUs (AMD EPYC).", "ωB97X-D3(BJ) saddle search and vibrations, and single points in four functionals, in PySCF (18 atoms): 1,063 s on 16 vCPUs (AMD EPYC).", "CCSD(T) in a triple-zeta basis, and MP2 in that and a quadruple-zeta one, in PySCF, 3 runs (16 to 18 atoms): 2,410 to 4,605 s each on 32 vCPUs (AMD EPYC, Intel Xeon).", "CCSD(T) in a triple-zeta basis, and MP2 in that and a quadruple-zeta one, in PySCF (2 atoms): 4 s on 4 vCPUs (AMD EPYC)."]}